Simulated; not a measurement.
{"material": "F-43m GaP(110) on P-1 Mg₂V₂O₇(001)", "family": "junctions of semiconductors and insulators", "design": {"substrate": "Mg2V2O7", "film": "GaP", "fit": 1}, "method": "One abrupt interface between two stoichiometric slabs in vacuum, at 0 K, with the film strained to the substrate. Indices are on the axes of each space group's standard setting. Each crystal was relaxed beforehand in r²SCAN+rVV10 in VASP. The learned potential PET-MAD ranked its faces and endings, and with D3 chose the arrangement, and but for magnetic metals and some other magnets set the film's thinning and inner displacements and each slab's far face, which DFT holds as they are. r²SCAN+rVV10 in our DFT code (PAW, 480 eV, dipole correction) relaxed up to 6 Å on each side of the interface, and the same atoms of each slab alone, for up to three pairs of endings. The values are those of the pair with the highest work of separation less the cost of its two cuts, which is the potential's less what the bare slabs gain in DFT. Band edges are those of the unstrained bulk crystals in HSE06, plus any spin–orbit shift from r²SCAN in VASP, lined up by the atoms' potentials in each slab's middle, and followed to the interface along any field there.", "check_against_measurements": {"summary": "The valence offsets were compared with published measurements on 103 pairs, whatever face was measured, and the conduction offsets on 40, many of them derived from measured gaps. They were 0.91 and 0.93 eV off (root mean square). Half of the valence offsets were within 0.38 eV, but 19 missed by over 1 eV, and the worst by 3.9 eV. Sorted afterwards, those with a face that is said to be made neutral by a partly filled plane, or with a warning of a field, did no better than predicting no change, and those with a gap of over 6 eV were about 1.2 eV off. The work and the dipole are unchecked. About a fifth of the library was added after this comparison: most of its magnets, ordered alloys and semimetals, every crystal of over 24 atoms, and those with Pr, Nd or a noble gas.", "properties": {"valence offset": {"bar": "missed, with a mean error in a change of 0.92 eV, against a bar of 0.35 and 1.76 for predicting no change", "least_change_taken_as_resolved": "0.95 eV"}, "conduction offset": {"bar": "missed, with a mean error in a change of 0.70 eV, against a bar of 0.35 and 1.42 for predicting no change", "least_change_taken_as_resolved": "0.95 eV"}}}, "known_limit": "Our DFT code often warns that a k-mesh, which is shifted off Γ, lacks the crystal's symmetry. For 107 bulk crystals with that warning, the HSE06 gaps were within 0.1 eV of VASP's. Its effect on the slabs is untested.", "warnings": ["Nothing tests how far the two crystals would react in time, or whether this interface could be grown. Other faces, endings or oxygen contents can give very different values."], "substrate": {"formula": "Mg2V2O7", "space_group": "P-1", "lattice_lengths_A": [4.923, 5.367, 10.513], "face": "(001)", "cells_in_the_ending": 1, "outer_planes_before_relaxing": "O₂, Mg at 0.4 Å, V at 0.9 Å, O₂ at 1.8 Å", "on_the_relaxed_bare_face": "each element's outermost atom lies at a depth of 0.0 Å for O, 0.6 Å for Mg and 1.0 Å for V", "hse06_gap_eV": 4.22, "r2scan_rvv10_gap_without_spin_orbit_coupling_eV": 3.02, "spin_orbit_coupling_included": false, "bare_ionisation_energy_eV": 8.21, "bare_electron_affinity_eV": 3.99}, "film": {"formula": "GaP", "space_group": "F-43m", "lattice_lengths_A": [5.434, 5.434, 5.434], "face": "(110)", "cells_in_the_ending": 1, "outer_planes_before_relaxing": "GaP, GaP at 1.9 Å", "on_the_relaxed_bare_face": "each element's outermost atom lies at a depth of 0.0 Å for P and 0.6 Å for Ga", "note": "The lattice lengths are the unstrained crystal's, and the bare levels the strained film's.", "hse06_gap_eV": 2.21, "r2scan_rvv10_gap_without_spin_orbit_coupling_eV": 1.79, "spin_orbit_coupling_included": true, "bare_ionisation_energy_eV": 5.73, "bare_electron_affinity_eV": 3.52}, "fit": "5 cells of GaP(110) on 4 of Mg₂V₂O₇(001), with [1-12] along [110], in 104.5 Å² and 276 atoms; the film is strained by +3.1% and −2.9% in the plane and +0.5% along its normal", "values": {"valence_offset_eV": 3.48, "conduction_offset_eV": 1.47, "work_of_separation_J_per_m2": 0.63, "shortest_distance_across_A": 2.02, "interface_dipole_eV": 1.0, "alignment": "staggered (type II), with the lower conduction edge in Mg₂V₂O₇ and the higher valence edge in GaP"}, "standard_errors": {}, "definitions": {"valence_offset_eV": "The film's valence edge less the substrate's.", "conduction_offset_eV": "The film's conduction edge less the substrate's.", "work_of_separation_J_per_m2": "The energy to part the interface into two relaxed slabs, with the film still strained.", "shortest_distance_across_A": "The shortest distance between an atom of the substrate and one of the film.", "interface_dipole_eV": "How far joining raises the film's levels against the substrate's, from where a common vacuum level puts them."}, "search": ["the learned potential PET-MAD, with D3's dispersion, relaxed 32 placings, and has a work of separation of 0.65 J/m² for this one", "Mg₂V₂O₇ ends, before relaxing and in one cell of its face, in O₂, Mg at 0.4 Å, V at 0.9 Å, O₂ at 1.8 Å", "GaP ends, before relaxing and in one cell of its face, in GaP, GaP at 1.9 Å"], "other_endings": [], "bonding": "shortest distance across 2.02 Å (Ga–O, the film's atom first); contacts within 1.17 times their covalent radii and 0.7 Å of both atoms' shortest: Ga–O 3.8 per nm² at 2.02–2.11 Å, P–Mg 3.8 per nm² at 2.56–2.82 Å", "structure": {"cell_A": [[4.139, 5.309, 0.0], [-11.415, 10.618, 0.0], [0.0, 0.0, 51.84]], "symbols": "O O Mg V O O O V Mg O O O O Mg V O O O V Mg O O O O Mg V O O O V Mg O O O O Mg V O O O V Mg O O O O Mg V O O O V Mg O O O O Mg V O O O V Mg O O O O Mg V O O O V Mg O O O O Mg V O O O V Mg O O O O Mg V O O O V Mg O O O O Mg V O O O V Mg O O O O Mg V O O O V Mg O O O O Mg V O O O V Mg O O O O Mg V O O O V Mg O O O O Mg V O O O V Mg O O O O Mg V O O O V Mg O O O O Mg V O O O V Mg O O Ga P Ga P Ga P Ga P Ga P Ga P Ga P Ga P Ga P Ga P Ga P Ga P Ga P Ga P Ga P Ga P Ga P Ga P Ga P Ga P Ga P Ga P Ga P Ga P Ga P Ga P Ga P Ga P Ga P Ga P Ga P Ga P Ga P Ga P Ga P Ga P Ga P Ga P Ga P Ga P Ga P Ga P Ga P Ga P Ga P Ga P Ga P Ga P Ga P Ga P", "substrate_atoms": 176, "positions_from_the_learned_potential_A": [[-3.07, 8.42, 6.52], [-4.74, 6.16, 6.79], [-1.68, 9.79, 7.1], [-4.16, 7.58, 7.48], [-5.43, 8.57, 8.06], [-2.83, 10.46, 8.47], [-3.47, 7.34, 9.15], [-2.5, 5.98, 9.8], [-4.97, 8.35, 10.29], [-1.12, 6.59, 10.58], [-4.23, 10.21, 10.73], [-1.52, 9.16, 11.56], [-3.8, 7.45, 11.81], [-4.86, 5.69, 12.02], [-2.44, 8.16, 12.59], [-1.39, 6.87, 13.28], [-2.94, 9.07, 13.86], [-5.32, 10.56, 14.03], [-5.62, 6.33, 14.84], [-4.14, 9.55, 15.35], [-4.83, 7.65, 15.51], [-2.13, 5.88, 15.76], [-5.47, 10.56, 16.6], [-2.77, 8.79, 16.86], [-3.45, 6.89, 17.02], [-1.98, 10.11, 17.53], [-2.28, 5.88, 18.34], [-4.66, 7.37, 18.51], [-6.21, 9.57, 19.09], [-5.16, 8.27, 19.78], [-1.95, 5.44, 20.35], [-3.78, 8.96, 20.53], [-1.16, 7.28, 20.82], [-3.35, 6.16, 21.76], [-1.54, 9.86, 21.97], [-2.64, 8.06, 22.01], [-5.1, 10.47, 22.63], [-4.25, 8.93, 23.14], [-4.61, 5.95, 24.11], [-2.25, 7.71, 24.4], [-3.48, 8.81, 24.75], [-1.05, 6.62, 25.58], [-2.84, 10.28, 25.02], [-4.57, 8.38, 26.09], [-8.0, 8.42, 6.52], [-5.52, 11.47, 6.79], [-6.6, 9.79, 7.1], [-4.94, 12.89, 7.48], [-6.21, 13.88, 8.06], [-7.75, 10.46, 8.47], [-4.25, 12.65, 9.15], [-3.29, 11.29, 9.8], [-5.75, 13.66, 10.29], [-6.04, 6.59, 10.58], [-9.15, 10.21, 10.73], [-6.45, 9.16, 11.56], [-4.58, 12.76, 11.81], [-5.65, 11.0, 12.02], [-7.36, 8.16, 12.59], [-6.31, 6.87, 13.28], [-7.86, 9.07, 13.86], [-10.25, 10.56, 14.03], [-6.4, 11.64, 14.84], [-9.07, 9.55, 15.35], [-5.62, 12.96, 15.51], [-2.91, 11.19, 15.76], [-10.39, 10.56, 16.6], [-7.69, 8.79, 16.86], [-4.24, 12.2, 17.02], [-6.9, 10.11, 17.53], [-3.06, 11.19, 18.34], [-5.44, 12.68, 18.51], [-6.99, 14.88, 19.09], [-5.94, 13.58, 19.78], [-2.73, 10.75, 20.35], [-8.71, 8.97, 20.55], [-6.07, 7.28, 20.82], [-4.16, 11.49, 21.65], [-6.54, 9.92, 21.9], [-7.55, 8.06, 22.0], [-10.07, 10.43, 22.59], [-9.21, 8.93, 23.19], [-5.38, 11.33, 24.0], [-6.99, 7.87, 24.2], [-8.28, 8.87, 24.71], [-5.92, 6.69, 25.39], [-7.78, 10.38, 25.02], [-4.96, 13.63, 26.15], [-8.78, 13.73, 6.52], [-10.44, 11.47, 6.79], [-7.38, 15.1, 7.1], [1.55, 2.27, 7.48], [0.28, 3.26, 8.06], [2.88, 5.15, 8.47], [-9.18, 12.65, 9.15], [-8.21, 11.29, 9.8], [0.74, 3.04, 10.29], [-6.82, 11.9, 10.58], [1.48, 4.9, 10.73], [-7.23, 14.47, 11.56], [-9.5, 12.76, 11.81], [-10.57, 11.0, 12.02], [-8.15, 13.47, 12.59], [-7.1, 12.18, 13.28], [2.77, 3.76, 13.86], [0.38, 5.25, 14.03], [0.09, 1.02, 14.84], [1.56, 4.24, 15.35], [0.87, 2.35, 15.51], [-7.84, 11.19, 15.76], [0.24, 5.25, 16.6], [-8.47, 14.09, 16.86], [-9.16, 12.2, 17.02], [3.73, 4.8, 17.53], [-7.98, 11.19, 18.34], [1.05, 2.06, 18.51], [-0.5, 4.26, 19.09], [0.55, 2.97, 19.78], [-7.66, 10.75, 20.35], [1.9, 3.66, 20.56], [-6.87, 12.58, 20.81], [-9.11, 11.5, 21.69], [-7.29, 15.14, 21.77], [-8.34, 13.37, 22.02], [0.57, 5.28, 22.7], [1.66, 3.96, 23.28], [-10.63, 11.22, 23.91], [-7.83, 13.03, 24.21], [2.37, 3.43, 24.83], [-6.58, 11.98, 25.37], [3.14, 4.56, 25.86], [1.23, 2.68, 25.74], [-2.29, 3.11, 6.52], [0.19, 6.16, 6.79], [-0.89, 4.48, 7.1], [0.77, 7.58, 7.48], [-0.5, 8.57, 8.06], [-2.04, 5.15, 8.47], [1.45, 7.34, 9.15], [2.42, 5.98, 9.8], [-0.05, 8.35, 10.29], [-0.33, 1.28, 10.58], [-3.45, 4.9, 10.73], [-0.74, 3.85, 11.56], [1.13, 7.45, 11.81], [0.06, 5.69, 12.02], [-1.66, 2.86, 12.59], [-0.61, 1.56, 13.28], [-2.16, 3.76, 13.86], [-4.54, 5.25, 14.03], [-0.7, 6.33, 14.84], [-3.36, 4.24, 15.35], [0.09, 7.65, 15.51], [2.79, 5.88, 15.76], [-4.69, 5.25, 16.6], [-1.98, 3.48, 16.86], [1.47, 6.89, 17.02], [-1.19, 4.8, 17.53], [2.65, 5.88, 18.34], [0.26, 7.37, 18.51], [-1.29, 9.57, 19.09], [-0.23, 8.27, 19.78], [2.97, 5.44, 20.35], [-3.02, 3.7, 20.53], [-0.39, 1.98, 20.82], [1.52, 6.27, 21.7], [-0.78, 4.57, 21.92], [-1.89, 2.83, 21.91], [-4.26, 5.1, 22.74], [-3.25, 3.64, 23.28], [0.11, 6.15, 24.02], [-1.69, 2.13, 25.06], [-2.75, 3.4, 25.01], [-0.06, 1.13, 25.57], [-1.88, 4.74, 25.37], [0.0, 8.51, 26.14], [1.22, 7.24, 44.73], [-0.74, 8.35, 45.32], [-0.68, 9.52, 43.25], [1.12, 5.53, 43.17], [1.2, 6.88, 41.23], [-0.74, 8.2, 41.27], [-0.67, 9.52, 39.32], [1.13, 5.53, 39.32], [1.2, 6.86, 37.39], [-0.74, 8.18, 37.39], [-0.67, 9.52, 35.46], [1.13, 5.53, 35.46], [1.2, 6.86, 33.52], [-0.74, 8.18, 33.52], [-0.65, 9.57, 31.6], [1.13, 5.52, 31.61], [1.13, 6.89, 29.69], [-0.72, 8.28, 29.66], [-4.6, 4.33, 27.71], [0.99, 5.7, 27.69], [1.02, 1.93, 44.73], [-0.94, 3.04, 45.32], [-0.88, 4.21, 43.25], [-10.49, 10.84, 43.17], [1.0, 1.57, 41.23], [-0.94, 2.89, 41.27], [-0.87, 4.21, 39.32], [-10.49, 10.84, 39.32], [1.0, 1.56, 37.39], [-0.94, 2.87, 37.39], [-0.87, 4.21, 35.46], [-10.49, 10.84, 35.46], [1.0, 1.56, 33.52], [-0.94, 2.87, 33.52], [-0.87, 4.23, 31.63], [-10.48, 10.83, 31.62], [1.05, 1.57, 29.7], [-0.95, 2.82, 29.76], [-0.89, 4.57, 28.28], [-10.51, 10.92, 27.8], [-6.46, 12.55, 44.73], [-8.42, 13.66, 45.32], [3.06, 4.21, 43.25], [-6.56, 10.84, 43.17], [-6.47, 12.19, 41.23], [-8.42, 13.51, 41.27], [3.07, 4.21, 39.32], [-6.55, 10.84, 39.32], [-6.48, 12.17, 37.39], [-8.42, 13.49, 37.39], [3.07, 4.21, 35.46], [-6.55, 10.84, 35.46], [-6.48, 12.17, 33.52], [-8.42, 13.49, 33.52], [3.09, 4.2, 31.56], [-6.58, 10.83, 31.59], [-6.49, 12.09, 29.59], [-8.41, 13.49, 29.6], [2.99, 4.53, 27.89], [-6.6, 10.79, 27.64], [-6.66, 7.24, 44.73], [-8.62, 8.35, 45.32], [-8.55, 9.52, 43.25], [-2.62, 10.84, 43.17], [-6.67, 6.88, 41.23], [-8.62, 8.2, 41.27], [-8.55, 9.52, 39.32], [-2.61, 10.84, 39.32], [-6.68, 6.86, 37.39], [-8.62, 8.18, 37.39], [-8.55, 9.52, 35.46], [-2.61, 10.84, 35.46], [-6.68, 6.86, 33.52], [-8.62, 8.18, 33.52], [-8.55, 9.48, 31.55], [-2.62, 10.85, 31.61], [-6.63, 6.81, 29.61], [-8.63, 8.08, 29.63], [-8.67, 9.49, 27.76], [-2.51, 10.88, 27.64], [-2.72, 7.24, 44.73], [-4.68, 8.35, 45.32], [-4.62, 9.52, 43.25], [-2.82, 5.53, 43.17], [-2.74, 6.88, 41.23], [-4.68, 8.2, 41.27], [-4.61, 9.52, 39.32], [-2.81, 5.53, 39.32], [-2.74, 6.86, 37.39], [-4.68, 8.18, 37.39], [-4.61, 9.52, 35.46], [-2.81, 5.53, 35.46], [-2.74, 6.86, 33.52], [-4.68, 8.18, 33.52], [-4.62, 9.54, 31.58], [-2.8, 5.57, 31.61], [-2.73, 6.98, 29.71], [-4.69, 8.22, 29.64], [-4.57, 9.57, 27.68], [-2.72, 5.8, 27.73]], "relaxed_positions_A": [[-3.07, 8.42, 6.52], [-4.74, 6.16, 6.79], [-1.68, 9.79, 7.1], [-4.16, 7.58, 7.48], [-5.43, 8.57, 8.06], [-2.83, 10.46, 8.47], [-3.47, 7.34, 9.15], [-2.5, 5.98, 9.8], [-4.97, 8.35, 10.29], [-1.12, 6.59, 10.58], [-4.23, 10.21, 10.73], [-1.52, 9.16, 11.56], [-3.8, 7.45, 11.81], [-4.86, 5.69, 12.02], [-2.44, 8.16, 12.59], [-1.39, 6.87, 13.28], [-2.94, 9.07, 13.86], [-5.32, 10.56, 14.03], [-5.62, 6.33, 14.84], [-4.14, 9.55, 15.35], [-4.83, 7.65, 15.51], [-2.13, 5.88, 15.76], [-5.47, 10.56, 16.6], [-2.77, 8.79, 16.86], [-3.45, 6.89, 17.02], [-1.98, 10.11, 17.53], [-2.28, 5.88, 18.34], [-4.66, 7.37, 18.51], [-6.21, 9.57, 19.09], [-5.16, 8.27, 19.78], [-1.95, 5.44, 20.35], [-3.78, 8.95, 20.52], [-1.17, 7.28, 20.81], [-3.36, 6.17, 21.72], [-1.55, 9.86, 21.92], [-2.62, 8.06, 22.05], [-5.11, 10.48, 22.62], [-4.27, 8.95, 23.12], [-4.62, 5.97, 24.08], [-2.25, 7.73, 24.31], [-3.48, 8.81, 24.73], [-1.07, 6.64, 25.56], [-2.84, 10.28, 24.98], [-4.56, 8.37, 26.06], [-8.0, 8.42, 6.52], [-5.52, 11.47, 6.79], [-6.6, 9.79, 7.1], [-4.94, 12.89, 7.48], [-6.21, 13.88, 8.06], [-7.75, 10.46, 8.47], [-4.25, 12.65, 9.15], [-3.29, 11.29, 9.8], [-5.75, 13.66, 10.29], [-6.04, 6.59, 10.58], [-9.15, 10.21, 10.73], [-6.45, 9.16, 11.56], [-4.58, 12.76, 11.81], [-5.65, 11.0, 12.02], [-7.36, 8.16, 12.59], [-6.31, 6.87, 13.28], [-7.86, 9.07, 13.86], [-10.25, 10.56, 14.03], [-6.4, 11.64, 14.84], [-9.07, 9.55, 15.35], [-5.62, 12.96, 15.51], [-2.91, 11.19, 15.76], [-10.39, 10.56, 16.6], [-7.69, 8.79, 16.86], [-4.24, 12.2, 17.02], [-6.9, 10.11, 17.53], [-3.06, 11.19, 18.34], [-5.44, 12.68, 18.51], [-6.99, 14.88, 19.09], [-5.94, 13.58, 19.78], [-2.73, 10.75, 20.35], [-8.71, 8.96, 20.54], [-6.08, 7.28, 20.81], [-4.16, 11.49, 21.63], [-6.54, 9.92, 21.87], [-7.54, 8.06, 22.03], [-10.07, 10.44, 22.58], [-9.22, 8.94, 23.18], [-5.4, 11.35, 23.98], [-6.99, 7.88, 24.16], [-8.29, 8.87, 24.7], [-5.93, 6.71, 25.39], [-7.78, 10.39, 24.98], [-4.96, 13.62, 26.12], [-8.78, 13.73, 6.52], [-10.44, 11.47, 6.79], [-7.38, 15.1, 7.1], [1.55, 2.27, 7.48], [0.28, 3.26, 8.06], [2.88, 5.15, 8.47], [-9.18, 12.65, 9.15], [-8.21, 11.29, 9.8], [0.74, 3.04, 10.29], [-6.82, 11.9, 10.58], [1.48, 4.9, 10.73], [-7.23, 14.47, 11.56], [-9.5, 12.76, 11.81], [-10.57, 11.0, 12.02], [-8.15, 13.47, 12.59], [-7.1, 12.18, 13.28], [2.77, 3.76, 13.86], [0.38, 5.25, 14.03], [0.09, 1.02, 14.84], [1.56, 4.24, 15.35], [0.87, 2.35, 15.51], [-7.84, 11.19, 15.76], [0.24, 5.25, 16.6], [-8.47, 14.09, 16.86], [-9.16, 12.2, 17.02], [3.73, 4.8, 17.53], [-7.98, 11.19, 18.34], [1.05, 2.06, 18.51], [-0.5, 4.26, 19.09], [0.55, 2.97, 19.78], [-7.66, 10.75, 20.35], [1.91, 3.65, 20.55], [-6.87, 12.58, 20.79], [-9.1, 11.51, 21.67], [-7.28, 15.14, 21.74], [-8.33, 13.37, 22.05], [0.56, 5.29, 22.67], [1.65, 3.99, 23.26], [-10.65, 11.25, 23.88], [-7.86, 13.03, 24.17], [2.35, 3.45, 24.82], [-6.6, 12.01, 25.37], [3.14, 4.57, 25.82], [1.2, 2.71, 25.73], [-2.29, 3.11, 6.52], [0.19, 6.16, 6.79], [-0.89, 4.48, 7.1], [0.77, 7.58, 7.48], [-0.5, 8.57, 8.06], [-2.04, 5.15, 8.47], [1.45, 7.34, 9.15], [2.42, 5.98, 9.8], [-0.05, 8.35, 10.29], [-0.33, 1.28, 10.58], [-3.45, 4.9, 10.73], [-0.74, 3.85, 11.56], [1.13, 7.45, 11.81], [0.06, 5.69, 12.02], [-1.66, 2.86, 12.59], [-0.61, 1.56, 13.28], [-2.16, 3.76, 13.86], [-4.54, 5.25, 14.03], [-0.7, 6.33, 14.84], [-3.36, 4.24, 15.35], [0.09, 7.65, 15.51], [2.79, 5.88, 15.76], [-4.69, 5.25, 16.6], [-1.98, 3.48, 16.86], [1.47, 6.89, 17.02], [-1.19, 4.8, 17.53], [2.65, 5.88, 18.34], [0.26, 7.37, 18.51], [-1.29, 9.57, 19.09], [-0.23, 8.27, 19.78], [2.97, 5.44, 20.35], [-3.01, 3.69, 20.51], [-0.39, 1.98, 20.8], [1.51, 6.27, 21.65], [-0.78, 4.56, 21.88], [-1.89, 2.82, 21.93], [-4.27, 5.12, 22.71], [-3.28, 3.68, 23.24], [0.09, 6.18, 23.97], [-1.69, 2.12, 24.94], [-2.76, 3.4, 24.98], [-0.07, 1.15, 25.57], [-1.87, 4.73, 25.34], [0.02, 8.49, 26.1], [1.22, 7.25, 44.72], [-0.74, 8.36, 45.31], [-0.67, 9.53, 43.25], [1.13, 5.53, 43.16], [1.21, 6.89, 41.22], [-0.73, 8.21, 41.26], [-0.66, 9.53, 39.32], [1.13, 5.53, 39.32], [1.21, 6.87, 37.38], [-0.74, 8.19, 37.38], [-0.66, 9.53, 35.45], [1.13, 5.53, 35.45], [1.21, 6.87, 33.52], [-0.74, 8.19, 33.52], [-0.65, 9.57, 31.6], [1.14, 5.52, 31.6], [1.14, 6.88, 29.68], [-0.71, 8.28, 29.64], [-4.59, 4.34, 27.7], [1.01, 5.71, 27.64], [1.02, 1.94, 44.72], [-0.94, 3.05, 45.31], [-0.87, 4.22, 43.25], [-10.49, 10.84, 43.16], [1.01, 1.58, 41.22], [-0.93, 2.9, 41.26], [-0.86, 4.22, 39.32], [-10.48, 10.84, 39.32], [1.01, 1.56, 37.38], [-0.94, 2.88, 37.38], [-0.86, 4.22, 35.45], [-10.48, 10.84, 35.45], [1.01, 1.56, 33.52], [-0.94, 2.88, 33.52], [-0.86, 4.23, 31.62], [-10.47, 10.83, 31.6], [1.04, 1.57, 29.69], [-0.96, 2.82, 29.72], [-0.88, 4.57, 28.25], [-10.51, 10.92, 27.78], [-6.45, 12.56, 44.72], [-8.41, 13.67, 45.31], [3.07, 4.22, 43.25], [-6.55, 10.84, 43.16], [-6.47, 12.2, 41.22], [-8.41, 13.52, 41.26], [3.08, 4.22, 39.32], [-6.54, 10.84, 39.32], [-6.47, 12.18, 37.38], [-8.41, 13.5, 37.38], [3.08, 4.22, 35.45], [-6.54, 10.84, 35.45], [-6.47, 12.18, 33.52], [-8.41, 13.5, 33.52], [3.09, 4.2, 31.57], [-6.58, 10.83, 31.59], [-6.49, 12.08, 29.59], [-8.41, 13.48, 29.6], [2.99, 4.53, 27.93], [-6.61, 10.78, 27.62], [-6.65, 7.25, 44.72], [-8.61, 8.36, 45.31], [-8.55, 9.53, 43.25], [-2.61, 10.84, 43.16], [-6.67, 6.89, 41.22], [-8.61, 8.21, 41.26], [-8.54, 9.53, 39.32], [-2.61, 10.84, 39.32], [-6.67, 6.87, 37.38], [-8.61, 8.19, 37.38], [-8.54, 9.53, 35.45], [-2.61, 10.84, 35.45], [-6.67, 6.87, 33.52], [-8.61, 8.19, 33.52], [-8.55, 9.48, 31.55], [-2.61, 10.85, 31.6], [-6.62, 6.81, 29.61], [-8.62, 8.07, 29.63], [-8.67, 9.48, 27.77], [-2.51, 10.88, 27.62], [-2.71, 7.25, 44.72], [-4.67, 8.36, 45.31], [-4.61, 9.53, 43.25], [-2.81, 5.53, 43.16], [-2.73, 6.89, 41.22], [-4.67, 8.21, 41.26], [-4.6, 9.53, 39.32], [-2.81, 5.53, 39.32], [-2.73, 6.87, 37.38], [-4.67, 8.19, 37.38], [-4.6, 9.53, 35.45], [-2.81, 5.53, 35.45], [-2.73, 6.87, 33.52], [-4.67, 8.19, 33.52], [-4.61, 9.54, 31.58], [-2.79, 5.57, 31.6], [-2.72, 6.97, 29.7], [-4.69, 8.22, 29.63], [-4.56, 9.57, 27.68], [-2.72, 5.82, 27.69]], "largest_force_eV_per_A": 0.017}, "run_times": ["structure search with the learned potential PET-MAD and D3 (276 atoms): 1,045 s on 16 vCPUs (AMD EPYC).", "r²SCAN+rVV10 potentials and edges of a bulk crystal in our DFT code, 2 runs (2 to 22 atoms): 3 to 8 s each on 16 vCPUs (AMD EPYC).", "HSE06 band edges of a bulk crystal in our DFT code, 2 runs (2 to 22 atoms): 8 to 21 s each on 16 vCPUs (Intel Xeon).", "r²SCAN+rVV10 relaxation of a slab in our DFT code (276 atoms): 545 s on 60 vCPUs (Intel Xeon).", "r²SCAN+rVV10 single point of a slab in our DFT code (276 atoms): 172 s on 60 vCPUs (Intel Xeon).", "r²SCAN+rVV10 relaxation of a slab in our DFT code, 2 runs (100 to 176 atoms): 81 to 307 s each on 16 vCPUs (AMD EPYC, Intel Xeon).", "r²SCAN+rVV10 single point of a slab in our DFT code, 2 runs (100 to 176 atoms): 52 to 271 s each on 16 vCPUs (AMD EPYC, Intel Xeon)."]}